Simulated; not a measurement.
{"formula": "Pb3O2(SO3)", "space_group": "Cmc2_1", "property": "effective masses", "method": {"name": "r²SCAN+rVV10 without spin–orbit coupling or phonons, as the bare bands' conductivity masses, averaged over each edge's carriers at 300 K", "program": "The DFT code and BoltzTraP2 26.3.1"}, "notes": ["The layers lie in the ac plane.", "A carrier's mass is the harmonic mean over directions.", "The distance to the next band is the least at one k-point, among the states within 0.1 eV of the edge.", "Spin–orbit coupling on its heavy atoms can change the masses markedly.", "Coordinates of k are in the reciprocal axes of the conventional cell.", "The remaining notes are on the crystal's structure and ground state.", "The gap in r²SCAN+rVV10 is typically 20 to 30% too narrow, by our tests.", "With spin–orbit coupling a gap in r²SCAN+rVV10 is usually too narrow, so it needn't be nearer the real one than the gap without."], "caution": "Some of these results are doubtful; see the notes after them.", "structure": {"cell": {"a": 10.174, "b": 10.622, "c": 5.728}, "sites": [["Pb", "4a", 0, 0.118, 0], ["Pb", "8b", 0.2436, 0.3865, -0.002], ["S", "4a", 0, 0.3638, 0.4426], ["O", "4a", 0, 0.2252, 0.5156], ["O", "8b", 0.1213, 0.4198, 0.5661], ["O", "8b", 0.1385, 0.0018, 0.7567]], "relaxed_in": "r²SCAN+rVV10", "starting_structure": "a guess, made by putting other elements into another crystal's structure, and relaxing or resizing it with learned potentials"}, "values": {"electron_mass_mₑ": 0.98, "electron_masses_by_direction_mₑ": {"along b": 0.63, "along a": 1.2, "along c": 1.6}, "electron_mass_within_layers_mₑ": 1.4, "electron_density_of_states_mass_mₑ": 1.4, "effective_density_of_conduction_states_at_300_K_per_cm3": 4.3e+19, "conduction_bottom_at": "near k = (0.12, 0, 0)", "distance_to_the_next_conduction_band_eV": 0.0, "hole_mass_mₑ": 4.1, "hole_masses_by_direction_mₑ": {"along c": 1.6, "along a": 20, "along b": 20}, "hole_mass_within_layers_mₑ": 2.9, "hole_density_of_states_mass_mₑ": 7.5, "effective_density_of_valence_states_at_300_K_per_cm3": 5.1e+20, "valence_top_at": "near k = (0.63, 0.05, 0)", "distance_to_the_next_valence_band_eV": 0.09}, "ground_state": {"method": "r²SCAN+rVV10", "program": "dft", "energy_above_hull_meV_per_atom": 59, "magnetic_order": "none"}, "notes_on_the_results": {"notes": ["HSE06 puts the valence top near k = (0.12, 0, 0), so the holes' masses may differ from these."], "on_the_method": {"known_error": "We have no test on bands as narrow as its holes', whose masses depend strongly on the functional, and whose real carriers often hop as small polarons."}}, "run_times": {"this_property": ["r²SCAN+rVV10 single point with band energies, 6 runs (18 atoms, 36 k-points): from 18 s (bands at 39 k-points) to 55 s (bands at 320 k-points) on 16 vCPUs, summing to 3.2 min.", "r²SCAN+rVV10 single point with band energies (18 atoms, 36 k-points, bands at 2 k-points): 8 s on 4 vCPUs (AMD EPYC).", "BoltzTraP2, band interpolation and Boltzmann transport (18 atoms, 6 bands, 565 irreducible k-points): 16 s on 4 vCPUs (AMD EPYC).", "Together these used 53 vCPU-minutes."]}}